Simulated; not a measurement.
{"material": "amorphous Al₅₅Si₄₅ oxynitride with 19% N", "family": "silicate, aluminate and oxynitride glasses", "design": {"Al": 55, "Mg": 0, "Sr": 0, "La": 0, "Y": 0, "Sc": 0, "Ta": 0, "Ti": 0, "nitrogen": 19}, "nominal_atomic_percent": {"Al": 21.36, "Si": 17.47, "O": 49.55, "N": 11.62}, "method": "One small cell of this glass, which a learned potential quenched from the melt. r²SCAN in the DFT code relaxed the atoms without spin, in a cell whose volume the potential had set, and HSE06 was run on the result. A gap lies between a cell's highest filled and lowest empty levels at Γ, so tail and defect states count. The formation energy is from the elements' crystals and O₂ and N₂ molecules, with no correction. The quench is many orders of magnitude faster than any real melt's, and the glass has no hydrogen or pores, so a deposited film may be denser or lighter. This composition may crystallise, unmix or lose nitrogen when it is really melted.", "check_against_measurements": "None of these values has been checked against measurements.", "atoms_in_the_cell": {"Al": 18, "N": 10, "O": 40, "Si": 14}, "shows_crystalline_order": false, "formation_energy_ev_per_atom": -2.553, "r2scan_gap_ev": 3.298, "hse06_gap_ev": 4.217, "relaxation": {"converged": true, "steps": 7, "energy_change_ev": -0.132, "largest_force_left_ev_per_angstrom": 0.026}, "structure_from_the_learned_potential": {"cubic_cell_side_angstrom": 9.996, "positions_angstrom": {"Al": [[4.479, 0.544, 8.189], [3.263, 7.2, 2.209], [1.637, 5.756, 6.358], [0.653, 7.021, 1.199], [9.544, 0.191, 7.219], [7.808, 7.064, 2.561], [3.842, 3.73, 5.229], [8.315, 6.214, 6.844], [2.055, 2.283, 9.683], [3.076, 6.385, 9.161], [1.448, 2.314, 3.813], [5.751, 6.249, 0.311], [2.71, 4.1, 1.896], [5.206, 7.292, 4.608], [4.852, 0.108, 5.532], [6.314, 2.704, 7.186], [0.508, 4.843, 8.597], [9.533, 0.202, 0.155]], "N": [[1.225, 0.75, 0.463], [9.435, 6.245, 2.44], [3.271, 9.81, 6.664], [3.479, 3.328, 0.387], [7.988, 0.71, 1.03], [5.618, 9.861, 9.498], [5.822, 4.664, 1.217], [1.043, 3.847, 2.655], [6.247, 2.501, 9.155], [3.679, 0.173, 1.657]], "O": [[9.89, 5.38, 6.949], [4.862, 5.908, 8.757], [6.09, 9.35, 2.173], [3.923, 7.854, 3.665], [8.567, 9.714, 5.884], [1.519, 0.662, 3.186], [4.889, 3.869, 6.806], [3.203, 2.689, 3.032], [0.733, 3.305, 9.227], [9.526, 8.359, 0.397], [7.594, 1.318, 3.7], [8.056, 8.753, 3.366], [6.103, 8.794, 5.182], [8.11, 7.439, 8.121], [2.743, 2.267, 5.486], [5.017, 6.446, 6.107], [1.769, 8.303, 1.905], [6.253, 6.391, 3.285], [9.726, 6.033, 9.71], [3.005, 8.01, 8.583], [5.482, 2.096, 1.758], [9.911, 2.267, 4.676], [8.449, 0.58, 8.641], [0.698, 8.987, 7.786], [5.221, 4.055, 4.129], [4.612, 7.601, 0.908], [2.12, 5.421, 8.075], [2.252, 6.206, 0.774], [7.556, 2.72, 5.947], [2.51, 4.815, 5.256], [5.507, 1.114, 6.851], [7.004, 5.143, 7.366], [1.923, 7.434, 6.138], [3.068, 1.719, 8.244], [8.082, 7.101, 5.351], [0.782, 1.378, 6.964], [8.345, 3.964, 3.61], [3.762, 5.454, 2.575], [7.34, 7.028, 0.684], [4.769, 0.975, 4.094]], "Si": [[7.778, 8.643, 5.064], [2.177, 8.532, 7.272], [2.346, 1.33, 6.763], [5.42, 5.399, 7.229], [4.979, 9.28, 0.979], [7.43, 0.231, 2.529], [9.642, 4.655, 2.901], [8.609, 7.242, 9.604], [7.015, 0.978, 9.608], [5.205, 3.171, 0.496], [8.346, 2.537, 4.561], [1.965, 9.995, 1.794], [4.269, 1.468, 2.67], [5.364, 4.983, 2.839]]}}, "structure_relaxed_by_dft": {"cubic_cell_side_angstrom": 9.996, "positions_angstrom": {"Al": [[4.463, 0.508, 8.188], [3.267, 7.205, 2.244], [1.656, 5.736, 6.341], [0.663, 7.02, 1.171], [9.554, 0.202, 7.208], [7.811, 7.062, 2.577], [3.842, 3.711, 5.217], [8.337, 6.229, 6.838], [2.052, 2.294, 9.683], [3.062, 6.336, 9.157], [1.4, 2.305, 3.719], [5.756, 6.265, 0.329], [2.689, 4.141, 1.872], [5.183, 7.284, 4.622], [4.81, 0.113, 5.52], [6.31, 2.689, 7.19], [0.508, 4.816, 8.576], [9.547, 0.239, 0.15]], "N": [[1.245, 0.746, 0.449], [9.441, 6.253, 2.435], [3.267, 9.779, 6.693], [3.483, 3.347, 0.388], [8.0, 0.72, 1.034], [5.615, 9.868, 9.516], [5.845, 4.666, 1.221], [1.007, 3.825, 2.587], [6.254, 2.496, 9.147], [3.673, 0.185, 1.664]], "O": [[9.895, 5.381, 6.937], [4.877, 5.91, 8.769], [6.083, 9.38, 2.194], [3.884, 7.859, 3.718], [8.523, 9.741, 5.899], [1.493, 0.633, 3.178], [4.913, 3.881, 6.812], [3.174, 2.693, 3.032], [0.701, 3.295, 9.25], [9.529, 8.372, 0.39], [7.601, 1.34, 3.692], [8.058, 8.769, 3.366], [6.081, 8.784, 5.183], [8.111, 7.455, 8.114], [2.832, 2.248, 5.551], [5.012, 6.449, 6.128], [1.783, 8.286, 1.89], [6.235, 6.401, 3.281], [9.75, 6.056, 9.681], [2.944, 7.969, 8.609], [5.478, 2.11, 1.761], [9.918, 2.265, 4.664], [8.456, 0.589, 8.639], [0.674, 8.967, 7.755], [5.242, 4.054, 4.132], [4.614, 7.613, 0.944], [2.129, 5.375, 8.058], [2.255, 6.153, 0.792], [7.566, 2.735, 5.956], [2.528, 4.809, 5.228], [5.512, 1.093, 6.854], [7.032, 5.161, 7.378], [1.931, 7.407, 6.128], [3.081, 1.697, 8.273], [8.078, 7.109, 5.34], [0.798, 1.391, 6.976], [8.358, 3.982, 3.63], [3.763, 5.461, 2.606], [7.351, 7.042, 0.677], [4.786, 0.987, 4.08]], "Si": [[7.758, 8.663, 5.069], [2.156, 8.493, 7.275], [2.364, 1.329, 6.793], [5.449, 5.399, 7.232], [4.975, 9.297, 0.997], [7.426, 0.25, 2.529], [9.629, 4.655, 2.866], [8.627, 7.258, 9.584], [7.025, 0.974, 9.613], [5.204, 3.171, 0.486], [8.359, 2.548, 4.562], [1.963, 9.985, 1.783], [4.257, 1.487, 2.669], [5.359, 4.977, 2.835]]}}, "run_times": ["a learned potential's quench at 7 K/ps in LAMMPS, 4 melts to a run, 4 runs (399 to 402 atoms): 4,085 to 4,207 s each on 4 vCPUs (AMD EPYC).", "a learned potential's quench of 6 small cells in LAMMPS (80 atoms): 241 s on 4 vCPUs (AMD EPYC).", "r²SCAN relaxation, 6 runs (80 to 82 atoms): 17 to 52 s each on 16 vCPUs (Intel Xeon).", "r²SCAN single point, 6 runs (80 to 82 atoms): 6 to 22 s each on 16 vCPUs (Intel Xeon).", "HSE06 single point, 6 runs (80 to 82 atoms): 15 to 38 s each on 16 vCPUs (Intel Xeon)."]}